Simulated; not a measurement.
{"formula": "Ba2YPoO6", "space_group": "R-3", "property": "band gap", "method": {"name": "HSE06, without phonons or spin–orbit coupling", "program": "dft", "known_error": "We have no test on such magnets, and in our tests on 44 magnetic insulators of 3d metals HSE06 missed the measured gap by 0.7 eV on average."}, "notes": ["The least direct gap is taken within one spin.", "Spin–orbit coupling, which is left out, may narrow or close this gap.", "In our tests on 27 insulators with polonium, it took 0.7 eV off the gap in the median, and up to 1.5.", "HSE06 with spin–orbit coupling isn't set up here for magnets.", "Coordinates of k are in the reciprocal axes of the conventional cell.", "The remaining notes are on the crystal's structure and ground state.", "Nearly all the compounds of Po from which the hull is built are copies of like elements' compounds, so a missing competing phase is likelier than usual.", "Without a U, r²SCAN can turn an insulating oxide or halide with moments into a metal.", "r²SCAN can give a metal moments that are too large, or that the real one lacks, and can choose the wrong order."], "caution": "The crystal's structure or ground state is in some doubt; see the notes after the results.", "values": {"band_gap_eV": 0.19, "gap_type": "between opposite spins", "valence_top_at": "zone-boundary point k = (0, 0, 1.5)", "conduction_bottom_at": "zone-boundary point k = (0, 0.5, 1)", "least_direct_gap_eV": 2.31, "least_direct_gap_at": "zone-boundary point k = (0, 0.5, 1)", "band_gap_with_spin_orbit_eV": null, "sizes_of_the_largest_moments_within_atomic_spheres_μB": {"O": 0.14, "Po": 0.11}}, "structure": {"cell": {"a": 6.149, "c": 14.928}, "sites": [["Ba", "6c", 0, 0, 0.2506], ["Y", "3a", 0, 0, 0], ["Po", "3b", 0, 0, 0.5], ["O", "18f", 0.0074, 0.451, 0.2489]], "relaxed_in": "r²SCAN", "starting_structure": "a guess, made by putting other elements into another crystal's structure, with its cell estimated from like compounds, by learned potentials and a fit to DFT's volumes"}, "ground_state": {"method": "r²SCAN", "program": "dft", "energy_above_hull_meV_per_atom": 0, "band_gap_eV": 0.0, "band_gap_with_spin_orbit_eV": 0.0, "magnetic_order": "ferromagnetic", "kind_of_order_is_decided_in_this_method": false}, "notes_on_the_results": {"notes": ["The valence top is in the majority spin, and the conduction bottom in the other.", "The remaining notes are on the crystal's structure and ground state.", "The magnetic order is undecided, since no order with opposed spins was tried."]}, "run_times": {"this_property": ["HSE06 single point with band energies, 2 runs (10 atoms, 98 k-points, spin-polarised): 74 s (bands at 3 k-points) and 1.8 min (bands at 9 k-points) on 16 vCPUs (Intel Xeon)."]}}